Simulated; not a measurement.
{"formula": "MgThSe3", "space_group": "Cmcm", "property": "effective masses", "method": {"name": "r²SCAN without spin–orbit coupling or phonons, as the bare bands' conductivity masses, averaged over each edge's carriers at 300 K", "program": "The DFT code and BoltzTraP2 26.3.1", "known_error": "We have no test on the bands of thorium, whose masses depend strongly on the functional."}, "notes": ["A carrier's mass is the harmonic mean over directions.", "The distance to the next band is the least at one k-point, among the states within 0.1 eV of the edge.", "In reality an actinide's 5f bands are much changed by spin–orbit coupling and by correlation, which are left out, so the figures for any edge that is made of them are only a rough guide.", "Coordinates of k are in the reciprocal axes of the conventional cell.", "The remaining notes are on the crystal's structure and ground state.", "The gap in r²SCAN is typically 20 to 30% too narrow, by our tests."], "values": {"electron_mass_mₑ": 1.2, "electron_masses_by_direction_mₑ": {"along c": 1.0, "along a": 1.0, "along b": 1.8}, "electron_density_of_states_mass_mₑ": 1.4, "effective_density_of_conduction_states_at_300_K_per_cm3": 4.3e+19, "conduction_bottom_at": "zone-boundary point k = (0, 1, 0)", "distance_to_the_next_conduction_band_eV": 0.33, "hole_mass_mₑ": 0.41, "hole_masses_by_direction_mₑ": {"along c": 0.2, "along a": 0.79, "along b": 1.0}, "hole_density_of_states_mass_mₑ": 0.52, "effective_density_of_valence_states_at_300_K_per_cm3": 9.3e+18, "valence_top_at": "Γ", "distance_to_the_next_valence_band_eV": 0.53}, "structure": {"cell": {"a": 4.053, "b": 12.912, "c": 9.37}, "sites": [["Mg", "4a", 0, 0, 0], ["Th", "4c", 0, 0.2515, 0.25], ["Se", "4c", 0, 0.916, 0.25], ["Se", "8f", 0, 0.3554, 0.5598]], "relaxed_in": "r²SCAN", "starting_structure": "a guess, made by putting other elements into another crystal's structure, and relaxing or resizing it with learned potentials"}, "ground_state": {"method": "r²SCAN", "program": "dft", "energy_above_hull_meV_per_atom": 10, "magnetic_order": "none"}, "run_times": {"this_property": ["r²SCAN single point with band energies (10 atoms, 48 k-points, bands at 52 k-points): 27 s on 4 vCPUs (Intel Xeon).", "r²SCAN single point with band energies, 5 runs (10 atoms, 48 k-points): from 6 s (bands at 209 k-points) to 31 s (bands at 320 k-points) on 16 vCPUs, summing to 74 s.", "BoltzTraP2, band interpolation and Boltzmann transport (10 atoms, 3 bands, 502 irreducible k-points): 16 s on 4 vCPUs (Intel Xeon).", "Together these used 23 vCPU-minutes."]}}